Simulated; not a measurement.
{"formula": "Y10Si3Se7", "space_group": "C2/m", "property": "Bader charges", "method": {"name": "r²SCAN, with Bader's analysis of the density", "program": "our DFT code", "known_error": "In our tests on over 100 crystals, our DFT code's and VASP's mean charges of an element differed by 0.01 e in the median, and by about 0.3 e at most, in perchlorates, where our DFT code's match a calculation with all the electrons."}, "notes": ["A Bader charge is not an oxidation state: in a salt it's usually smaller, and in an alloy it also counts how the atoms share the space.", "Our own script averages the atoms' charges, and gives any maximum of the density on a bond between two like atoms of a non-metal or metalloid to those atoms.", "Electrons between the atoms, as in an electride, count as an atom's unless the density has a maximum there."], "values": {"mean_charges_e": {"Y": 1.74, "Si": -2.18, "Se": -1.55}, "mean_basin_volumes_Å3": {"Y": 16.1, "Si": 34.5, "Se": 32.0}}, "structure": {"cell": {"a": 7.1, "b": 20.472, "c": 7.131, "beta": 109.69}, "sites": [["Y", "4i", 0.2418, 0, 0.7613], ["Y", "8j", 0.2503, 0.0996, 0.2494], ["Y", "8j", 0.2498, 0.2033, 0.735], ["Si", "2a", 0, 0, 0], ["Si", "4h", 0, 0.3023, 0.5], ["Se", "2d", 0, 0.5, 0.5], ["Se", "4g", 0, 0.2002, 0], ["Se", "4g", 0, 0.3989, 0], ["Se", "4h", 0, 0.0988, 0.5]], "relaxed_in": "r²SCAN", "starting_structure": "a guess, made by putting other elements into another crystal's structure, and relaxing or resizing it with learned potentials"}, "ground_state": {"method": "r²SCAN", "program": "our DFT code", "energy_above_hull_meV_per_atom": 0, "magnetic_order": "none"}, "run_times": {"this_property": ["Our DFT code, r²SCAN single point with Bader charges (20 atoms, 240 k-points): 37 s on 16 vCPUs (AMD EPYC)."]}}